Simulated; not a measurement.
{"material": "amorphous Si₅₂Ta₃₇La₁₁ oxynitride with 26% N", "family": "silicate, aluminate and oxynitride glasses", "design": {"Al": 0, "Mg": 0, "Sr": 0, "La": 11, "Y": 0, "Sc": 0, "Ta": 37, "Ti": 0, "nitrogen": 26}, "nominal_atomic_percent": {"Si": 18.02, "Ta": 12.82, "La": 3.81, "O": 48.35, "N": 16.99}, "method": "One small cell of this glass, which a learned potential quenched from the melt. r²SCAN in the DFT code relaxed the atoms without spin, in a cell whose volume the potential had set, and HSE06 was run on the result. A gap lies between a cell's highest filled and lowest empty levels at Γ, so tail and defect states count. The formation energy is from the elements' crystals and O₂ and N₂ molecules, with no correction. The quench is many orders of magnitude faster than any real melt's, and the glass has no hydrogen or pores, so a deposited film may be denser or lighter. This composition may crystallise, unmix or lose nitrogen when it is really melted.", "check_against_measurements": "None of these values has been checked against measurements.", "atoms_in_the_cell": {"La": 3, "N": 13, "O": 38, "Si": 14, "Ta": 10}, "shows_crystalline_order": false, "formation_energy_ev_per_atom": -2.47, "r2scan_gap_ev": 2.923, "hse06_gap_ev": 3.828, "relaxation": {"converged": true, "steps": 23, "energy_change_ev": -0.504, "largest_force_left_ev_per_angstrom": 0.04}, "structure_from_the_learned_potential": {"cubic_cell_side_angstrom": 10.38, "positions_angstrom": {"La": [[6.654, 2.845, 6.95], [6.532, 6.661, 4.595], [9.911, 8.933, 4.17]], "N": [[5.863, 8.531, 7.957], [0.193, 5.848, 3.124], [10.043, 3.308, 4.332], [9.531, 3.715, 7.008], [4.649, 3.782, 8.747], [4.37, 3.37, 6.118], [8.942, 2.626, 1.732], [8.357, 9.331, 8.319], [3.749, 1.952, 3.671], [2.966, 8.892, 6.945], [3.98, 3.224, 1.323], [8.306, 1.033, 6.253], [7.352, 0.198, 1.426]], "O": [[3.901, 6.721, 8.286], [6.384, 5.866, 8.747], [9.352, 5.904, 5.416], [1.834, 7.707, 4.549], [9.596, 7.947, 9.971], [1.351, 2.375, 2.281], [7.232, 4.985, 6.365], [3.547, 9.35, 9.359], [9.445, 0.508, 10.284], [0.558, 1.877, 7.724], [0.76, 9.701, 8.776], [2.077, 3.95, 7.574], [6.496, 4.026, 1.326], [5.995, 9.622, 3.682], [7.028, 7.86, 0.24], [8.763, 5.258, 0.772], [7.847, 8.466, 5.663], [5.829, 6.707, 2.387], [4.456, 7.375, 5.246], [8.933, 6.237, 8.151], [0.736, 8.658, 2.294], [4.496, 5.694, 0.153], [5.546, 0.381, 6.336], [5.106, 4.532, 3.796], [6.08, 2.211, 4.574], [2.981, 0.665, 1.23], [3.41, 9.764, 4.55], [3.165, 1.544, 7.817], [4.836, 9.162, 1.252], [1.202, 6.419, 0.635], [8.117, 4.802, 3.29], [4.94, 1.045, 10.07], [0.797, 0.197, 5.99], [7.288, 2.269, 9.97], [3.143, 6.004, 2.586], [9.97, 0.935, 3.832], [8.057, 8.113, 2.969], [0.299, 4.377, 9.327]], "Si": [[0.545, 3.515, 7.975], [10.214, 2.295, 2.925], [3.505, 3.153, 7.501], [2.964, 2.06, 2.134], [8.246, 1.368, 0.658], [9.61, 4.936, 4.075], [4.68, 3.148, 4.507], [3.161, 8.309, 5.298], [8.783, 5.23, 6.808], [9.645, 9.525, 9.417], [4.805, 5.55, 8.971], [4.051, 10.194, 0.321], [4.137, 8.357, 8.112], [8.084, 4.138, 1.779]], "Ta": [[1.908, 0.104, 7.531], [7.335, 7.592, 8.866], [7.244, 9.756, 6.805], [4.953, 0.486, 4.517], [1.489, 6.967, 2.567], [6.705, 8.93, 1.895], [4.715, 5.255, 1.977], [9.93, 1.826, 5.819], [5.371, 2.842, 0.023], [10.053, 6.032, 10.075]]}}, "structure_relaxed_by_dft": {"cubic_cell_side_angstrom": 10.38, "positions_angstrom": {"La": [[6.571, 2.812, 6.854], [6.56, 6.66, 4.646], [9.802, 8.981, 4.14]], "N": [[5.863, 8.61, 7.939], [0.329, 5.793, 3.138], [10.119, 3.302, 4.401], [9.562, 3.649, 7.025], [4.644, 3.789, 8.622], [4.232, 3.327, 6.069], [8.979, 2.58, 1.814], [8.326, 9.392, 8.322], [3.753, 1.938, 3.59], [2.98, 8.815, 6.962], [3.894, 3.236, 1.255], [8.301, 1.035, 6.229], [7.514, 0.106, 1.442]], "O": [[3.924, 6.769, 8.576], [6.395, 5.992, 8.43], [9.478, 5.888, 5.458], [1.943, 7.724, 4.41], [9.373, 7.922, 9.96], [1.339, 2.393, 2.279], [7.311, 4.923, 6.287], [3.553, 9.466, 9.327], [9.486, 0.534, 10.255], [0.509, 1.786, 7.822], [0.742, 9.574, 8.82], [2.006, 3.898, 7.649], [6.49, 3.878, 1.607], [5.979, 9.704, 3.647], [6.835, 7.809, 0.214], [8.673, 5.203, 0.802], [7.826, 8.466, 5.692], [5.827, 6.735, 2.429], [4.519, 7.428, 5.225], [8.981, 6.162, 8.137], [0.546, 8.616, 2.248], [5.145, 5.293, 0.101], [5.582, 0.443, 6.312], [4.842, 4.619, 3.784], [6.03, 2.332, 4.554], [2.921, 0.671, 1.176], [3.405, 9.828, 4.641], [3.116, 1.517, 7.797], [4.853, 9.281, 1.225], [1.056, 6.486, 0.528], [8.212, 4.81, 3.347], [4.951, 1.193, 10.093], [0.852, 0.159, 6.06], [7.312, 2.296, 10.076], [3.195, 6.273, 2.041], [10.074, 0.937, 3.906], [7.979, 8.06, 3.053], [0.214, 4.265, 9.425]], "Si": [[0.502, 3.416, 8.07], [10.259, 2.298, 2.998], [3.439, 3.13, 7.492], [2.932, 2.057, 2.084], [8.298, 1.382, 0.675], [9.708, 4.929, 4.118], [4.587, 3.17, 4.462], [3.196, 8.321, 5.279], [8.835, 5.163, 6.791], [9.61, 9.515, 9.426], [4.922, 5.516, 8.893], [4.077, 10.308, 0.293], [4.155, 8.374, 8.169], [8.085, 4.067, 1.882]], "Ta": [[1.913, 0.028, 7.592], [7.352, 7.628, 8.895], [7.206, 9.768, 6.812], [4.927, 0.524, 4.495], [1.467, 7.034, 2.505], [6.704, 8.939, 1.909], [4.743, 5.33, 1.997], [9.95, 1.816, 5.889], [5.361, 3.009, 0.071], [9.951, 5.95, 10.057]]}}, "run_times": ["a learned potential's quench at 7 K/ps in LAMMPS, 4 melts to a run, 4 runs (398 to 401 atoms): 4,257 to 4,298 s each on 4 vCPUs (AMD EPYC).", "a learned potential's quench of 6 small cells in LAMMPS (78 atoms): 210 s on 4 vCPUs (AMD EPYC).", "r²SCAN relaxation, 6 runs (78 to 81 atoms): 30 to 137 s each on 16 vCPUs (AMD EPYC).", "r²SCAN single point, 6 runs (78 to 81 atoms): 5 to 10 s each on 16 vCPUs (AMD EPYC, Intel Xeon).", "HSE06 single point, 6 runs (78 to 81 atoms): 12 to 32 s each on 16 vCPUs (AMD EPYC, Intel Xeon)."]}